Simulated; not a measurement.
{"material": "Pnnm CaCl₂(100) on F-43m BP(100)", "family": "junctions of semiconductors and insulators", "design": {"substrate": "BP", "film": "CaCl2", "fit": 1}, "method": "One abrupt interface between two stoichiometric slabs in vacuum, at 0 K, with the film strained to the substrate. Indices are on the axes of each space group's standard setting. Each crystal was relaxed beforehand in r²SCAN+rVV10 in VASP. The learned potential PET-MAD ranked its faces and endings, and with D3 chose the arrangement, and but for magnetic metals and some other magnets set the film's thinning and inner displacements and each slab's far face, which DFT holds as they are. r²SCAN+rVV10 in our DFT code (PAW, 480 eV, dipole correction) relaxed up to 6 Å on each side of the interface, and the same atoms of each slab alone, for up to three pairs of endings. The values are those of the pair with the highest work of separation less the cost of its two cuts, which is the potential's less what the bare slabs gain in DFT. Band edges are those of the unstrained bulk crystals in HSE06, plus any spin–orbit shift from r²SCAN in VASP, lined up by the atoms' potentials in each slab's middle, and followed to the interface along any field there.", "check_against_measurements": {"summary": "The valence offsets were compared with published measurements on 103 pairs, whatever face was measured, and the conduction offsets on 40, many of them derived from measured gaps. They were 0.91 and 0.93 eV off (root mean square). Half of the valence offsets were within 0.38 eV, but 19 missed by over 1 eV, and the worst by 3.9 eV. Sorted afterwards, those with a face that is said to be made neutral by a partly filled plane, or with a warning of a field, did no better than predicting no change, and those with a gap of over 6 eV were about 1.2 eV off. The work and the dipole are unchecked. About a fifth of the library was added after this comparison: most of its magnets, ordered alloys and semimetals, every crystal of over 24 atoms, and those with Pr, Nd or a noble gas.", "properties": {"valence offset": {"bar": "missed, with a mean error in a change of 0.92 eV, against a bar of 0.35 and 1.76 for predicting no change", "least_change_taken_as_resolved": "0.95 eV"}, "conduction offset": {"bar": "missed, with a mean error in a change of 0.70 eV, against a bar of 0.35 and 1.42 for predicting no change", "least_change_taken_as_resolved": "0.95 eV"}}}, "known_limit": "Our DFT code often warns that a k-mesh, which is shifted off Γ, lacks the crystal's symmetry. For 107 bulk crystals with that warning, the HSE06 gaps were within 0.1 eV of VASP's. Its effect on the slabs is untested.", "warnings": ["Nothing tests how far the two crystals would react in time, or whether this interface could be grown. Other faces, endings or oxygen contents can give very different values."], "caution": "Some of these results are doubtful; see the notes after them.", "substrate": {"formula": "BP", "space_group": "F-43m", "lattice_lengths_A": [4.527, 4.527, 4.527], "face": "(100)", "cells_in_the_ending": 2, "outer_planes_before_relaxing": "P, B₂ at 1.1 Å, P₂ at 2.3 Å", "on_the_relaxed_bare_face": "each element's outermost atom lies at a depth of 0.0 Å for P and 1.3 Å for B", "hse06_gap_eV": 1.95, "r2scan_rvv10_gap_without_spin_orbit_coupling_eV": 1.38, "spin_orbit_coupling_included": false, "bare_ionisation_energy_eV": 6.15, "bare_electron_affinity_eV": 4.2}, "film": {"formula": "CaCl2", "space_group": "Pnnm", "lattice_lengths_A": [6.204, 6.471, 4.142], "face": "(100)", "cells_in_the_ending": 1, "outer_planes_before_relaxing": "Cl, Ca at 1.4 Å, Cl₂ at 3.0 Å (the cut goes through a plane of Cl₂, and leaves it partly filled, with Cl)", "on_the_relaxed_bare_face": "each element's outermost atom lies at a depth of 0.0 Å for Cl and 1.5 Å for Ca", "note": "The lattice lengths are the unstrained crystal's, and the bare levels the strained film's.", "hse06_gap_eV": 7.04, "r2scan_rvv10_gap_without_spin_orbit_coupling_eV": 6.0, "spin_orbit_coupling_included": false, "bare_ionisation_energy_eV": 9.24, "bare_electron_affinity_eV": 2.19}, "fit": "3 cells of CaCl₂(100) on 8 of BP(100), with [010] along [01-1], in 82.0 Å² and 214 atoms; the film is strained by +3.0% and −1.1% in the plane and −0.9% along its normal", "values": {"valence_offset_eV": -2.99, "conduction_offset_eV": 2.1, "work_of_separation_J_per_m2": 0.34, "shortest_distance_across_A": 2.12, "interface_dipole_eV": 0.1, "alignment": "straddling (type I), with the lower conduction edge in BP and the higher valence edge in BP"}, "standard_errors": {}, "definitions": {"valence_offset_eV": "The film's valence edge less the substrate's.", "conduction_offset_eV": "The film's conduction edge less the substrate's.", "work_of_separation_J_per_m2": "The energy to part the interface into two relaxed slabs, with the film still strained.", "shortest_distance_across_A": "The shortest distance between an atom of the substrate and one of the film.", "interface_dipole_eV": "How far joining raises the film's levels against the substrate's, from where a common vacuum level puts them."}, "search": ["the learned potential PET-MAD, with D3's dispersion, relaxed 32 placings of 2 pairs of endings, and has a work of separation of 0.18 J/m² for this one", "BP(100) is made neutral by a partly filled outer plane, and ends, before relaxing and in 2 cells of its face, in P, B₂ at 1.1 Å, P₂ at 2.3 Å", "CaCl₂ ends, before relaxing and in one cell of its face, in Cl, Ca at 1.4 Å, Cl₂ at 3.0 Å (the cut goes through a plane of Cl₂, and leaves it partly filled, with Cl)"], "other_endings": ["in the same DFT with BP ending in B, P₂ at 1.1 Å, B₂ at 2.3 Å, which ranks 0.50 J/m² behind: valence offset −4.22 eV, conduction offset +0.87 eV, dipole −0.41 eV and work of separation 0.33 J/m², with a bare ionisation energy of 5.42 eV for BP and Cl–B nearest across (its joined cell's furthest atom, of Cl, moved 1.65 Å; less sure, for next to no gap in the joined cell, states deep in a bare slab's gap, a rearranged joined cell and the start of a reaction or of mixing)"], "bonding": "shortest distance across 2.12 Å (Cl–P, the film's atom first); contacts within 1.17 times their covalent radii and 0.7 Å of both atoms' shortest: Cl–P 2.4 per nm² at 2.12–2.13 Å, Ca–P 3.7 per nm² at 2.80–3.01 Å", "structure": {"cell_A": [[0.0, 6.402, 0.0], [-12.804, 0.0, 0.0], [0.0, 0.0, 56.0]], "symbols": "P B B P P B B P P B B P P B B P P B B P P B B P P B B P P B B P P B B P P B B P P B B P P B B P P B B P P B B P P B B P P B B P P B B P P B B P P B B P P B B P P B B P P B B P P B B P P B B P P B B P P B B P P B B P P B B P P B B P P B B P P B B P P B B P P B B P P B B P P B B P P B B P P B B P P B B P P B B P P B B P Cl Ca Cl Cl Ca Cl Cl Ca Cl Cl Ca Cl Cl Ca Cl Cl Ca Cl Cl Ca Cl Cl Ca Cl Cl Ca Cl Cl Ca Cl Cl Ca Cl Cl Ca Cl Cl Ca Cl Cl Ca Cl Cl Ca Cl Cl Ca Cl Cl Ca Cl Cl Ca Cl", "substrate_atoms": 160, "positions_from_the_learned_potential_A": [[-6.4, 4.79, 6.95], [-7.53, 4.8, 8.42], [-8.47, 1.6, 8.42], [-8.0, 3.2, 9.4], [-4.8, 3.2, 9.39], [-6.4, 0.04, 10.55], [-6.4, 3.16, 10.55], [-6.4, 4.8, 11.66], [-6.4, 1.6, 11.7], [-8.0, 4.8, 12.81], [-8.0, 1.6, 12.81], [-8.0, 3.2, 13.94], [-4.8, 3.2, 13.94], [-9.6, 3.2, 15.08], [-6.4, 3.2, 15.08], [-6.4, 4.8, 16.21], [-6.4, 1.6, 16.21], [-4.8, 1.6, 17.34], [-8.0, 1.6, 17.34], [-8.0, 3.2, 18.47], [-4.8, 3.2, 18.47], [-6.4, 0.0, 19.6], [-6.4, 3.2, 19.6], [-6.4, 4.8, 20.73], [-6.4, 1.6, 20.73], [-8.0, 4.8, 21.87], [-8.0, 1.6, 21.87], [-8.0, 3.2, 23.0], [-4.8, 3.2, 23.0], [-6.4, 0.0, 24.13], [-6.4, 3.2, 24.13], [-6.4, 4.8, 25.26], [-6.41, 1.6, 25.27], [-4.74, 1.6, 26.34], [-4.85, 4.81, 26.44], [-8.0, 3.14, 27.54], [-4.81, 3.15, 27.54], [-6.41, 0.66, 28.46], [-6.4, 2.56, 28.47], [-6.63, 1.58, 30.1], [-9.6, 1.59, 6.95], [-10.73, 1.6, 8.42], [-11.68, 4.8, 8.42], [-11.2, 0.0, 9.4], [-8.0, 6.4, 9.39], [-9.6, 3.24, 10.55], [-9.6, 6.36, 10.55], [-9.6, 1.6, 11.66], [-9.6, 4.8, 11.7], [-11.2, 1.6, 12.81], [-11.2, 4.8, 12.81], [-11.2, 0.0, 13.94], [-8.0, 0.0, 13.94], [0.0, 0.0, 15.08], [-9.6, 6.4, 15.08], [-9.6, 1.6, 16.21], [-9.6, 4.8, 16.21], [-8.0, 4.8, 17.34], [-11.2, 4.8, 17.34], [-11.2, 0.0, 18.47], [-8.0, 6.4, 18.47], [-9.6, 3.2, 19.6], [-9.6, 0.0, 19.6], [-9.6, 1.6, 20.73], [-9.6, 4.8, 20.73], [-11.2, 1.6, 21.87], [-11.2, 4.8, 21.87], [-11.2, 0.0, 23.0], [-8.0, 0.0, 23.0], [-9.6, 3.22, 24.12], [-9.6, 6.39, 24.12], [-9.6, 1.6, 25.19], [-9.6, 4.8, 25.31], [-7.96, 4.8, 26.44], [-8.07, 1.6, 26.34], [-11.2, 0.05, 27.55], [-8.01, 0.05, 27.55], [-9.61, 3.56, 28.53], [-9.6, 6.04, 28.56], [-9.61, 4.79, 29.96], [-12.8, 4.79, 6.95], [-1.13, 4.8, 8.42], [-2.07, 1.6, 8.42], [-1.6, 3.2, 9.4], [-11.2, 3.2, 9.39], [-12.8, 0.04, 10.55], [-12.8, 3.16, 10.55], [-12.8, 4.8, 11.66], [-12.8, 1.6, 11.7], [-1.6, 4.8, 12.81], [-1.6, 1.6, 12.81], [-1.6, 3.2, 13.94], [-11.2, 3.2, 13.94], [-3.2, 3.2, 15.08], [0.0, 3.2, 15.08], [-0.0, 4.8, 16.21], [0.0, 1.6, 16.21], [-11.2, 1.6, 17.34], [-1.6, 1.6, 17.34], [-1.6, 3.2, 18.47], [-11.2, 3.2, 18.47], [-0.0, 0.0, 19.6], [0.0, 3.2, 19.6], [0.0, 4.8, 20.73], [0.0, 1.6, 20.73], [-1.6, 4.8, 21.87], [-1.6, 1.6, 21.87], [-1.6, 3.2, 23.0], [-11.2, 3.2, 23.0], [-12.8, 0.0, 24.13], [-12.8, 3.2, 24.13], [-12.8, 4.8, 25.26], [-12.8, 1.6, 25.27], [-11.14, 1.6, 26.34], [-11.25, 4.8, 26.44], [-1.6, 3.15, 27.54], [-11.21, 3.14, 27.54], [-12.79, 0.66, 28.47], [-0.01, 2.56, 28.47], [-12.62, 1.59, 30.11], [-3.2, 1.59, 6.95], [-4.33, 1.6, 8.42], [-5.27, 4.8, 8.42], [-4.8, 0.0, 9.4], [-1.6, 6.4, 9.39], [-3.2, 3.24, 10.55], [-3.2, 6.36, 10.55], [-3.2, 1.6, 11.66], [-3.2, 4.8, 11.7], [-4.8, 1.6, 12.81], [-4.8, 4.8, 12.81], [-4.8, 0.0, 13.94], [-1.6, 0.0, 13.94], [-6.4, 0.0, 15.08], [-3.2, 6.4, 15.08], [-3.2, 1.6, 16.21], [-3.2, 4.8, 16.21], [-1.6, 4.8, 17.34], [-4.8, 4.8, 17.34], [-4.8, 0.0, 18.47], [-1.6, 6.4, 18.47], [-3.2, 3.2, 19.6], [-3.2, 0.0, 19.6], [-3.2, 1.6, 20.73], [-3.2, 4.8, 20.73], [-4.8, 1.6, 21.87], [-4.8, 4.8, 21.87], [-4.8, 0.0, 23.0], [-1.6, 0.0, 23.0], [-3.2, 3.22, 24.13], [-3.2, 6.39, 24.12], [-3.2, 1.6, 25.2], [-3.2, 4.81, 25.31], [-1.55, 4.81, 26.44], [-1.66, 1.6, 26.34], [-4.81, 0.06, 27.55], [-1.59, 0.06, 27.55], [-3.2, 3.57, 28.51], [-3.2, 6.06, 28.52], [-3.24, 4.82, 29.88], [-3.21, 6.18, 49.05], [-5.35, 0.29, 47.53], [-3.21, 1.34, 46.04], [-5.35, 4.48, 45.95], [-3.21, 3.52, 44.44], [-5.35, 2.48, 43.06], [-3.21, 5.68, 42.76], [-5.35, 0.34, 41.37], [-3.21, 1.41, 39.98], [-5.35, 4.61, 39.69], [-3.21, 3.55, 38.3], [-5.35, 2.48, 36.91], [-3.21, 5.68, 36.61], [-5.37, 0.31, 35.27], [-3.21, 1.56, 34.11], [-5.5, 4.79, 33.18], [-3.21, 3.6, 32.37], [-4.72, 1.56, 31.07], [-7.48, 6.18, 49.05], [-9.62, 0.29, 47.53], [-7.48, 1.34, 46.04], [-9.62, 4.48, 45.95], [-7.48, 3.52, 44.44], [-9.61, 2.48, 43.06], [-7.48, 5.68, 42.76], [-9.61, 0.34, 41.37], [-7.48, 1.41, 39.98], [-9.61, 4.61, 39.69], [-7.48, 3.55, 38.3], [-9.61, 2.48, 36.91], [-7.48, 5.68, 36.61], [-9.62, 0.49, 35.12], [-7.34, 1.64, 34.01], [-9.61, 4.65, 33.61], [-7.74, 3.51, 32.0], [-9.62, 1.71, 31.52], [-11.75, 6.18, 49.05], [-1.08, 0.29, 47.53], [-11.75, 1.34, 46.04], [-1.08, 4.48, 45.95], [-11.75, 3.52, 44.44], [-1.08, 2.48, 43.06], [-11.75, 5.68, 42.76], [-1.08, 0.34, 41.37], [-11.75, 1.41, 39.98], [-1.08, 4.61, 39.69], [-11.75, 3.55, 38.3], [-1.08, 2.48, 36.91], [-11.75, 5.68, 36.61], [-1.05, 0.3, 35.27], [-11.89, 1.65, 34.01], [-0.92, 4.8, 33.17], [-11.49, 3.51, 32.0], [-1.75, 1.55, 31.01]], "relaxed_positions_A": [[-6.4, 4.79, 6.95], [-7.53, 4.8, 8.42], [-8.47, 1.6, 8.42], [-8.0, 3.2, 9.4], [-4.8, 3.2, 9.39], [-6.4, 0.04, 10.55], [-6.4, 3.16, 10.55], [-6.4, 4.8, 11.66], [-6.4, 1.6, 11.7], [-8.0, 4.8, 12.81], [-8.0, 1.6, 12.81], [-8.0, 3.2, 13.94], [-4.8, 3.2, 13.94], [-9.6, 3.2, 15.08], [-6.4, 3.2, 15.08], [-6.4, 4.8, 16.21], [-6.4, 1.6, 16.21], [-4.8, 1.6, 17.34], [-8.0, 1.6, 17.34], [-8.0, 3.2, 18.47], [-4.8, 3.2, 18.47], [-6.4, 0.0, 19.6], [-6.4, 3.2, 19.6], [-6.4, 4.8, 20.73], [-6.4, 1.6, 20.73], [-8.0, 4.8, 21.87], [-8.0, 1.6, 21.87], [-8.0, 3.2, 23.0], [-4.8, 3.2, 23.0], [-6.4, -0.0, 24.14], [-6.4, 3.2, 24.14], [-6.4, 4.8, 25.29], [-6.41, 1.6, 25.26], [-4.75, 1.6, 26.31], [-4.82, 4.8, 26.48], [-7.99, 3.12, 27.57], [-4.82, 3.08, 27.55], [-6.4, 0.69, 28.48], [-6.39, 2.5, 28.51], [-6.63, 1.53, 30.17], [-9.6, 1.59, 6.95], [-10.73, 1.6, 8.42], [-11.68, 4.8, 8.42], [-11.2, 0.0, 9.4], [-8.0, 6.4, 9.39], [-9.6, 3.24, 10.55], [-9.6, 6.36, 10.55], [-9.6, 1.6, 11.66], [-9.6, 4.8, 11.7], [-11.2, 1.6, 12.81], [-11.2, 4.8, 12.81], [-11.2, 0.0, 13.94], [-8.0, 0.0, 13.94], [0.0, 0.0, 15.08], [-9.6, 6.4, 15.08], [-9.6, 1.6, 16.21], [-9.6, 4.8, 16.21], [-8.0, 4.8, 17.34], [-11.2, 4.8, 17.34], [-11.2, 0.0, 18.47], [-8.0, 6.4, 18.47], [-9.6, 3.2, 19.6], [-9.6, 0.0, 19.6], [-9.6, 1.6, 20.73], [-9.6, 4.8, 20.73], [-11.2, 1.6, 21.87], [-11.2, 4.8, 21.87], [-11.2, 0.0, 23.0], [-8.0, 0.0, 23.0], [-9.6, 3.22, 24.13], [-9.6, 6.39, 24.13], [-9.61, 1.6, 25.2], [-9.6, 4.8, 25.32], [-7.97, 4.8, 26.47], [-8.07, 1.6, 26.34], [-11.22, 0.09, 27.57], [-8.0, 0.08, 27.55], [-9.6, 3.55, 28.53], [-9.6, 6.09, 28.53], [-9.62, 4.84, 29.94], [-12.8, 4.79, 6.95], [-1.13, 4.8, 8.42], [-2.07, 1.6, 8.42], [-1.6, 3.2, 9.4], [-11.2, 3.2, 9.39], [-12.8, 0.04, 10.55], [-12.8, 3.16, 10.55], [-12.8, 4.8, 11.66], [-12.8, 1.6, 11.7], [-1.6, 4.8, 12.81], [-1.6, 1.6, 12.81], [-1.6, 3.2, 13.94], [-11.2, 3.2, 13.94], [-3.2, 3.2, 15.08], [0.0, 3.2, 15.08], [0.0, 4.8, 16.21], [0.0, 1.6, 16.21], [-11.2, 1.6, 17.34], [-1.6, 1.6, 17.34], [-1.6, 3.2, 18.47], [-11.2, 3.2, 18.47], [0.0, 0.0, 19.6], [0.0, 3.2, 19.6], [0.0, 4.8, 20.73], [0.0, 1.6, 20.73], [-1.6, 4.8, 21.87], [-1.6, 1.6, 21.87], [-1.6, 3.2, 23.0], [-11.2, 3.2, 23.0], [-12.8, 0.01, 24.14], [-12.8, 3.2, 24.14], [-12.79, 4.8, 25.28], [-12.81, 1.6, 25.28], [-11.14, 1.61, 26.34], [-11.23, 4.81, 26.47], [-1.59, 3.15, 27.56], [-11.22, 3.12, 27.57], [-12.81, 0.72, 28.49], [-0.01, 2.51, 28.5], [-12.75, 1.58, 30.21], [-3.2, 1.59, 6.95], [-4.33, 1.6, 8.42], [-5.27, 4.8, 8.42], [-4.8, 0.0, 9.4], [-1.6, 6.4, 9.39], [-3.2, 3.24, 10.55], [-3.2, 6.36, 10.55], [-3.2, 1.6, 11.66], [-3.2, 4.8, 11.7], [-4.8, 1.6, 12.81], [-4.8, 4.8, 12.81], [-4.8, 0.0, 13.94], [-1.6, 0.0, 13.94], [-6.4, 0.0, 15.08], [-3.2, 6.4, 15.08], [-3.2, 1.6, 16.21], [-3.2, 4.8, 16.21], [-1.6, 4.8, 17.34], [-4.8, 4.8, 17.34], [-4.8, 0.0, 18.47], [-1.6, 6.4, 18.47], [-3.2, 3.2, 19.6], [-3.2, 0.0, 19.6], [-3.2, 1.6, 20.73], [-3.2, 4.8, 20.73], [-4.8, 1.6, 21.87], [-4.8, 4.8, 21.87], [-4.8, 0.0, 23.0], [-1.6, 0.0, 23.0], [-3.2, 3.22, 24.12], [-3.2, 6.38, 24.12], [-3.2, 1.6, 25.19], [-3.19, 4.8, 25.32], [-1.54, 4.8, 26.45], [-1.68, 1.6, 26.35], [-4.82, 0.1, 27.55], [-1.59, 0.05, 27.56], [-3.22, 3.55, 28.51], [-3.22, 6.07, 28.53], [-3.69, 4.81, 29.82], [-3.22, 6.18, 48.98], [-5.35, 0.29, 47.46], [-3.22, 1.35, 45.96], [-5.35, 4.49, 45.87], [-3.22, 3.53, 44.37], [-5.35, 2.49, 42.98], [-3.21, 5.69, 42.69], [-5.35, 0.35, 41.3], [-3.21, 1.41, 39.91], [-5.35, 4.62, 39.61], [-3.21, 3.55, 38.22], [-5.35, 2.49, 36.83], [-3.21, 5.69, 36.54], [-5.4, 0.35, 35.16], [-3.17, 1.6, 34.09], [-5.53, 4.71, 33.28], [-3.26, 3.61, 32.31], [-4.85, 1.45, 31.34], [-7.48, 6.18, 48.98], [-9.62, 0.29, 47.46], [-7.48, 1.35, 45.96], [-9.62, 4.49, 45.87], [-7.48, 3.53, 44.37], [-9.62, 2.49, 42.98], [-7.48, 5.69, 42.69], [-9.62, 0.35, 41.3], [-7.48, 1.41, 39.91], [-9.62, 4.62, 39.61], [-7.48, 3.55, 38.22], [-9.62, 2.49, 36.83], [-7.48, 5.69, 36.54], [-9.62, 0.43, 35.1], [-7.47, 1.57, 33.85], [-9.61, 4.61, 33.55], [-7.72, 3.56, 31.88], [-9.7, 1.81, 31.06], [-11.75, 6.18, 48.98], [-1.08, 0.29, 47.46], [-11.75, 1.35, 45.96], [-1.08, 4.49, 45.87], [-11.75, 3.53, 44.37], [-1.08, 2.49, 42.98], [-11.75, 5.69, 42.69], [-1.08, 0.35, 41.3], [-11.75, 1.41, 39.91], [-1.08, 4.62, 39.61], [-11.75, 3.55, 38.22], [-1.08, 2.49, 36.83], [-11.75, 5.69, 36.54], [-1.03, 0.32, 35.18], [-11.82, 1.6, 33.87], [-0.96, 4.8, 33.09], [-11.53, 3.59, 31.91], [-1.98, 1.53, 30.8]], "largest_force_eV_per_A": 0.057}, "notes_on_the_results": {"warnings": ["Alone, the slab of BP has states deep in its gap, as a face that isn't fully reconstructed does. Its bare levels, the dipole and the work may therefore be far from a real surface's, and so may the line-up where the crystals hardly bond.", "CaCl₂'s bare levels, and so the dipole, are those of its partly filled plane, and may be far from a real surface's. So may the line-up, where the crystals hardly bond.", "The joined cell has next to no gap in r²SCAN, so the offsets depend on how the states there are filled.", "The joined cell has rearranged, moving an atom of Cl in CaCl₂ by 1.3 Å, and another search could end elsewhere.", "The crystals have begun to react or mix, and the values include that. These atoms have lost at least half of their shortest bonds to their own crystal, and are bonded to the other: 2 Cl of CaCl₂ (from Ca to P)."]}, "run_times": ["structure search with the learned potential PET-MAD and D3 (214 atoms): 617 s on 16 vCPUs (AMD EPYC).", "r²SCAN+rVV10 potentials and edges of a bulk crystal in our DFT code, 2 runs (2 to 6 atoms): 4 to 6 s each on 16 vCPUs (AMD EPYC, Intel Xeon).", "HSE06 band edges of a bulk crystal in our DFT code, 2 runs (2 to 6 atoms): 7 to 8 s each on 16 vCPUs (AMD EPYC, Intel Xeon).", "r²SCAN+rVV10 relaxation of a slab in our DFT code, 5 runs (54 to 214 atoms): 50 to 1,383 s each on 16 vCPUs (AMD EPYC).", "r²SCAN+rVV10 single point of a slab in our DFT code, 5 runs (54 to 214 atoms): 48 to 515 s each on 16 vCPUs (AMD EPYC, Intel Xeon)."]}